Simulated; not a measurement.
{"formula": "Sn2GeS4", "space_group": "P2_1/c", "property": "Bader charges", "method": {"name": "r²SCAN+rVV10, with Bader's analysis of the density", "program": "our DFT code", "known_error": "In our tests on over 100 crystals, our DFT code's and VASP's mean charges of an element differed by 0.01 e in the median, and by about 0.3 e at most, in perchlorates, where our DFT code's match a calculation with all the electrons."}, "notes": ["A Bader charge is not an oxidation state: in a salt it's usually smaller, and in an alloy it also counts how the atoms share the space.", "Our own script averages the atoms' charges, and gives any maximum of the density on a bond between two like atoms of a non-metal or metalloid to those atoms.", "The values leave out spin–orbit coupling.", "The remaining notes are on the crystal's structure and ground state.", "The gap in r²SCAN+rVV10 is typically 20 to 30% too narrow, by our tests."], "structure": {"cell": {"a": 8.318, "b": 8.289, "c": 11.456, "beta": 117.79}, "sites": [["Sn", "4e", -0.0096, 0.2375, 0.1014], ["Sn", "4e", 0.4488, 0.6538, 0.6984], ["Ge", "4e", 0.2966, 0.216, 0.477], ["S", "4e", 0.0544, 0.1288, 0.9095], ["S", "4e", 0.248, 0.0331, 0.6008], ["S", "4e", 0.3046, 0.1191, 0.298], ["S", "4e", 0.4406, 0.6756, 0.3909]], "relaxed_in": "r²SCAN+rVV10", "starting_structure": "a guess, made by putting other elements into another crystal's structure, and relaxing or resizing it with learned potentials"}, "values": {"mean_charges_e": {"Sn": 1.1, "Ge": 1.42, "S": -0.91}, "mean_basin_volumes_Å3": {"Sn": 24.5, "Ge": 12.7, "S": 28.3}}, "ground_state": {"method": "r²SCAN+rVV10", "program": "our DFT code", "energy_above_hull_meV_per_atom": 22, "magnetic_order": "none"}, "run_times": {"this_property": ["Our DFT code, r²SCAN+rVV10 single point with Bader charges (28 atoms, 60 k-points): 28 s on 16 vCPUs (AMD EPYC)."]}}